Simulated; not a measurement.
{"material": "Fm-3m NaH(100) on Pm-3m TlBr(110)", "family": "junctions of semiconductors and insulators", "design": {"substrate": "TlBr", "film": "NaH", "fit": 1}, "method": "One abrupt interface between two stoichiometric slabs in vacuum, at 0 K, with the film strained to the substrate. Indices are on the axes of each space group's standard setting. Each crystal was relaxed beforehand in r²SCAN+rVV10 in VASP. The learned potential PET-MAD ranked its faces and endings, and with D3 chose the arrangement, and but for magnetic metals and some other magnets set the film's thinning and inner displacements and each slab's far face, which DFT holds as they are. r²SCAN+rVV10 in our DFT code (PAW, 480 eV, dipole correction) relaxed up to 6 Å on each side of the interface, and the same atoms of each slab alone, for up to three pairs of endings. The values are those of the pair with the highest work of separation less the cost of its two cuts, which is the potential's less what the bare slabs gain in DFT. Band edges are those of the unstrained bulk crystals in HSE06, plus any spin–orbit shift, lined up by the atoms' potentials in each slab's middle, and followed to the interface along any field there. The spin–orbit shifts of TlBr are HSE06's own, on that build. They're how far the whole zone's edges move, against the mean potential, when the coupling is turned on.", "check_against_measurements": {"summary": "The valence offsets were compared with published measurements on 103 pairs, whatever face was measured, and the conduction offsets on 40, many of them derived from measured gaps. They were 0.91 and 0.93 eV off (root mean square). Half of the valence offsets were within 0.38 eV, but 19 missed by over 1 eV, and the worst by 3.9 eV. Sorted afterwards, those with a face that is said to be made neutral by a partly filled plane, or with a warning of a field, did no better than predicting no change, and those with a gap of over 6 eV were about 1.2 eV off. The work and the dipole are unchecked. About a fifth of the library was added after this comparison: most of its magnets, ordered alloys and semimetals, every crystal of over 24 atoms, and those with Pr, Nd or a noble gas.", "properties": {"valence offset": {"bar": "missed, with a mean error in a change of 0.92 eV, against a bar of 0.35 and 1.76 for predicting no change", "least_change_taken_as_resolved": "0.95 eV"}, "conduction offset": {"bar": "missed, with a mean error in a change of 0.70 eV, against a bar of 0.35 and 1.42 for predicting no change", "least_change_taken_as_resolved": "0.95 eV"}}}, "known_limit": "Our DFT code often warns that a k-mesh, which is shifted off Γ, lacks the crystal's symmetry. For 107 bulk crystals with that warning, the HSE06 gaps were within 0.1 eV of VASP's. Its effect on the slabs is untested.", "warnings": ["Nothing tests how far the two crystals would react in time, or whether this interface could be grown. Other faces, endings or oxygen contents can give very different values."], "caution": "Some of these results are doubtful; see the notes after them.", "substrate": {"formula": "TlBr", "space_group": "Pm-3m", "lattice_lengths_A": [3.952, 3.952, 3.952], "face": "(110)", "cells_in_the_ending": 1, "outer_planes_before_relaxing": "TlBr, TlBr at 2.8 Å", "on_the_relaxed_bare_face": "each element's outermost atom lies at a depth of 0.0 Å for Br and 0.1 Å for Tl", "hse06_gap_eV": 1.81, "r2scan_rvv10_gap_without_spin_orbit_coupling_eV": 2.19, "spin_orbit_coupling_included": true, "bare_ionisation_energy_eV": 5.91, "bare_electron_affinity_eV": 4.1}, "film": {"formula": "NaH", "space_group": "Fm-3m", "lattice_lengths_A": [4.759, 4.759, 4.759], "face": "(100)", "cells_in_the_ending": 1, "outer_planes_before_relaxing": "NaH, NaH at 2.4 Å", "on_the_relaxed_bare_face": "each element's outermost atom lies at a depth of 0.0 Å for H and 0.0 Å for Na", "note": "The lattice lengths are the unstrained crystal's, and the bare levels the strained film's.", "hse06_gap_eV": 4.9, "r2scan_rvv10_gap_without_spin_orbit_coupling_eV": 4.4, "spin_orbit_coupling_included": false, "bare_ionisation_energy_eV": 4.95, "bare_electron_affinity_eV": 0.05}, "fit": "6 cells of NaH(100) on 3 of TlBr(110), with [011] along [1-11], in 66.3 Å² and 138 atoms; the film is strained by +1.7% and −4.1% in the plane and +0.4% along its normal", "values": {"valence_offset_eV": 0.12, "conduction_offset_eV": 3.21, "work_of_separation_J_per_m2": 0.32, "shortest_distance_across_A": 2.62, "interface_dipole_eV": -0.84, "alignment": "between types I and II, as the two valence edges are nearly level"}, "standard_errors": {}, "definitions": {"valence_offset_eV": "The film's valence edge less the substrate's.", "conduction_offset_eV": "The film's conduction edge less the substrate's.", "work_of_separation_J_per_m2": "The energy to part the interface into two relaxed slabs, with the film still strained.", "shortest_distance_across_A": "The shortest distance between an atom of the substrate and one of the film.", "interface_dipole_eV": "How far joining raises the film's levels against the substrate's, from where a common vacuum level puts them."}, "search": ["the learned potential PET-MAD, with D3's dispersion, relaxed 32 placings, and has a work of separation of 0.46 J/m² for this one", "TlBr ends, before relaxing and in one cell of its face, in TlBr, TlBr at 2.8 Å", "NaH ends, before relaxing and in one cell of its face, in NaH, NaH at 2.4 Å"], "other_endings": [], "bonding": "shortest distance across 2.62 Å (H–Tl, the film's atom first); contacts within 1.17 times their covalent radii and 0.7 Å of both atoms' shortest: Na–Br 4.5 per nm² at 3.01–3.21 Å, Na–Tl 1.5 per nm² at 3.39 Å", "structure": {"cell_A": [[3.952, 5.589, 0.0], [-7.905, 5.589, 0.0], [0.0, 0.0, 50.4]], "symbols": "Tl Br Tl Br Tl Br Tl Br Tl Br Tl Br Tl Br Tl Br Tl Br Tl Br Tl Br Tl Br Tl Br Tl Br Tl Br Tl Br Tl Br Tl Br Tl Br Tl Br Tl Br Na H Na H Na H Na H Na H Na H Na H Na H Na H Na H Na H Na H Na H Na H Na H Na H Na H Na H Na H Na H Na H Na H Na H Na H Na H Na H Na H Na H Na H Na H Na H Na H Na H Na H Na H Na H Na H Na H Na H Na H Na H Na H Na H Na H Na H Na H Na H Na H", "substrate_atoms": 42, "positions_from_the_learned_potential_A": [[3.94, 5.58, 6.98], [-1.99, 8.39, 6.98], [-3.96, 8.39, 9.73], [-5.94, 5.59, 9.72], [-3.95, 5.59, 12.6], [-1.98, 8.38, 12.6], [-3.95, 8.38, 15.4], [-1.98, 5.59, 15.4], [-3.95, 5.59, 18.19], [-1.98, 8.38, 18.19], [-3.94, 8.4, 21.05], [-1.99, 5.55, 21.06], [-4.12, 5.46, 23.72], [-1.96, 8.32, 23.82], [-0.02, 5.58, 6.98], [1.96, 2.8, 6.98], [-0.01, 2.8, 9.73], [1.97, 5.59, 9.72], [0.0, 0.0, 12.6], [1.98, 2.79, 12.6], [0.0, 2.79, 15.4], [-5.93, 5.59, 15.4], [0.0, 0.0, 18.19], [-5.93, 8.38, 18.19], [0.03, 2.8, 20.95], [-5.91, 5.55, 21.08], [-0.06, 0.25, 23.85], [-5.92, 8.23, 23.88], [-3.97, 5.58, 6.98], [-1.99, 2.8, 6.98], [-0.01, 8.39, 9.73], [-1.99, 5.59, 9.72], [0.0, 5.59, 12.6], [-1.98, 2.79, 12.6], [-3.95, 2.79, 15.4], [1.98, 5.59, 15.4], [0.0, 5.59, 18.19], [-1.98, 2.79, 18.19], [0.01, 8.35, 20.92], [2.0, 5.58, 21.06], [-0.1, 5.63, 23.71], [-1.91, 2.8, 23.85], [0.06, 0.95, 43.4], [1.71, 6.08, 43.42], [-5.53, 7.02, 41.03], [0.06, 0.96, 41.02], [0.06, 0.95, 38.65], [-3.56, 9.8, 38.65], [1.71, 6.08, 36.26], [0.06, 0.95, 36.26], [0.06, 0.95, 33.87], [-0.27, 3.28, 33.87], [1.71, 6.08, 31.48], [0.06, 0.95, 31.48], [0.06, 0.95, 29.07], [1.7, 6.09, 29.16], [1.71, 6.12, 26.78], [0.04, 0.88, 26.54], [-5.21, 4.68, 43.4], [-3.56, 9.81, 43.42], [-2.89, 5.15, 41.03], [-5.21, 4.69, 41.02], [-5.21, 4.68, 38.65], [-0.93, 7.94, 38.65], [-3.56, 9.8, 36.26], [-5.21, 4.68, 36.26], [-5.21, 4.68, 33.87], [-5.54, 7.01, 33.87], [-3.56, 9.8, 31.48], [-5.21, 4.68, 31.48], [-5.22, 4.69, 29.06], [-3.55, 9.82, 29.11], [-3.57, 9.68, 26.64], [-5.19, 4.78, 26.65], [-2.57, 2.82, 43.4], [-0.93, 7.94, 43.42], [-0.26, 3.29, 41.03], [-2.57, 2.82, 41.02], [-2.57, 2.82, 38.65], [1.71, 6.08, 38.65], [-0.93, 7.94, 36.26], [-2.57, 2.82, 36.26], [-2.57, 2.82, 33.87], [-2.9, 5.15, 33.87], [-0.93, 7.94, 31.48], [-2.57, 2.82, 31.48], [-2.57, 2.81, 29.15], [-0.95, 7.94, 29.13], [-0.93, 7.99, 26.57], [-2.61, 2.82, 26.98], [2.04, 3.75, 43.4], [-0.27, 3.28, 43.42], [-3.55, 9.81, 41.03], [2.04, 3.75, 41.02], [2.04, 3.75, 38.65], [-5.54, 7.01, 38.65], [-0.27, 3.28, 36.26], [2.04, 3.75, 36.26], [2.04, 3.75, 33.87], [1.71, 6.08, 33.87], [-0.27, 3.28, 31.48], [2.04, 3.75, 31.48], [2.03, 3.75, 29.11], [-0.27, 3.29, 29.12], [-0.28, 3.25, 26.5], [2.02, 3.85, 26.9], [-3.23, 7.47, 43.4], [-5.54, 7.01, 43.42], [-0.92, 7.95, 41.03], [-3.23, 7.48, 41.02], [-3.23, 7.47, 38.65], [-2.9, 5.15, 38.65], [-5.54, 7.01, 36.26], [-3.23, 7.47, 36.26], [-3.23, 7.47, 33.87], [-3.56, 9.8, 33.87], [-5.54, 7.01, 31.48], [-3.23, 7.47, 31.48], [-3.24, 7.48, 29.11], [-5.57, 7.01, 29.13], [-5.53, 7.1, 26.65], [-3.25, 7.41, 26.87], [-0.6, 5.61, 43.4], [-2.91, 5.15, 43.42], [1.72, 6.08, 41.03], [-0.59, 5.62, 41.02], [-0.6, 5.61, 38.65], [-0.27, 3.28, 38.65], [-2.9, 5.15, 36.26], [-0.6, 5.61, 36.26], [-0.6, 5.61, 33.87], [-0.93, 7.94, 33.87], [-2.9, 5.15, 31.48], [-0.6, 5.61, 31.48], [-0.6, 5.61, 29.07], [-2.89, 5.16, 29.16], [-2.88, 5.12, 26.82], [-0.59, 5.62, 26.53]], "relaxed_positions_A": [[3.94, 5.58, 6.98], [-1.99, 8.39, 6.98], [-3.96, 8.39, 9.73], [-5.94, 5.59, 9.72], [-3.95, 5.59, 12.6], [-1.98, 8.38, 12.6], [-3.95, 8.38, 15.4], [-1.98, 5.59, 15.4], [-3.95, 5.59, 18.19], [-1.98, 8.38, 18.19], [-3.94, 8.42, 21.05], [-1.99, 5.55, 20.99], [-4.11, 5.47, 23.68], [-1.95, 8.3, 23.76], [-0.02, 5.58, 6.98], [1.96, 2.8, 6.98], [-0.01, 2.8, 9.73], [1.97, 5.59, 9.72], [0.0, 0.0, 12.6], [1.98, 2.79, 12.6], [0.0, 2.79, 15.4], [-5.93, 5.59, 15.4], [0.0, 0.0, 18.19], [-5.93, 8.38, 18.19], [0.03, 2.8, 20.96], [-5.9, 5.56, 21.01], [-0.05, 0.27, 23.89], [-5.93, 8.23, 23.82], [-3.97, 5.58, 6.98], [-1.99, 2.8, 6.98], [-0.01, 8.39, 9.73], [-1.99, 5.59, 9.72], [0.0, 5.59, 12.6], [-1.98, 2.79, 12.6], [-3.95, 2.79, 15.4], [1.98, 5.59, 15.4], [0.0, 5.59, 18.19], [-1.98, 2.79, 18.19], [0.01, 8.33, 20.94], [2.0, 5.58, 20.98], [-0.09, 5.62, 23.74], [-1.92, 2.81, 23.79], [0.05, 0.97, 43.45], [1.69, 6.09, 43.47], [-5.54, 7.03, 41.08], [0.05, 0.97, 41.07], [0.05, 0.97, 38.7], [-3.57, 9.82, 38.7], [1.7, 6.09, 36.31], [0.05, 0.97, 36.31], [0.05, 0.97, 33.92], [-0.28, 3.3, 33.92], [1.7, 6.09, 31.53], [0.05, 0.97, 31.53], [0.05, 0.97, 29.13], [1.69, 6.09, 29.16], [1.69, 6.14, 26.82], [0.02, 0.89, 26.43], [-5.22, 4.69, 43.45], [-3.57, 9.82, 43.47], [-2.91, 5.17, 41.08], [-5.22, 4.7, 41.07], [-5.22, 4.69, 38.7], [-0.94, 7.95, 38.7], [-3.57, 9.82, 36.31], [-5.22, 4.69, 36.31], [-5.22, 4.69, 33.92], [-5.55, 7.02, 33.92], [-3.57, 9.82, 31.53], [-5.22, 4.69, 31.53], [-5.22, 4.7, 29.11], [-3.56, 9.84, 29.11], [-3.58, 9.69, 26.69], [-5.2, 4.8, 26.6], [-2.58, 2.83, 43.45], [-0.94, 7.96, 43.47], [-0.27, 3.3, 41.08], [-2.58, 2.84, 41.07], [-2.58, 2.83, 38.7], [1.7, 6.09, 38.7], [-0.94, 7.95, 36.31], [-2.58, 2.83, 36.31], [-2.58, 2.83, 33.92], [-2.91, 5.16, 33.92], [-0.94, 7.95, 31.53], [-2.58, 2.83, 31.53], [-2.59, 2.83, 29.17], [-0.95, 7.95, 29.12], [-0.94, 8.01, 26.58], [-2.62, 2.83, 26.95], [2.03, 3.76, 43.45], [-0.28, 3.3, 43.47], [-3.56, 9.82, 41.08], [2.03, 3.77, 41.07], [2.03, 3.76, 38.7], [-5.55, 7.02, 38.7], [-0.28, 3.3, 36.31], [2.03, 3.76, 36.31], [2.03, 3.76, 33.92], [1.7, 6.09, 33.92], [-0.28, 3.3, 31.53], [2.03, 3.76, 31.53], [2.02, 3.76, 29.14], [-0.28, 3.3, 29.11], [-0.3, 3.26, 26.53], [2.0, 3.86, 26.88], [-3.24, 7.49, 43.45], [-5.55, 7.02, 43.47], [-0.93, 7.96, 41.08], [-3.24, 7.49, 41.07], [-3.24, 7.49, 38.7], [-2.91, 5.16, 38.7], [-5.55, 7.02, 36.31], [-3.24, 7.49, 36.31], [-3.24, 7.49, 33.92], [-3.57, 9.82, 33.92], [-5.55, 7.02, 31.53], [-3.24, 7.49, 31.53], [-3.24, 7.49, 29.15], [-5.57, 7.01, 29.12], [-5.53, 7.12, 26.66], [-3.25, 7.43, 26.86], [-0.61, 5.63, 43.45], [-2.92, 5.16, 43.47], [1.71, 6.1, 41.08], [-0.6, 5.63, 41.07], [-0.61, 5.63, 38.7], [-0.28, 3.3, 38.7], [-2.91, 5.16, 36.31], [-0.61, 5.63, 36.31], [-0.61, 5.63, 33.92], [-0.94, 7.95, 33.92], [-2.91, 5.16, 31.53], [-0.61, 5.63, 31.53], [-0.61, 5.63, 29.14], [-2.9, 5.17, 29.16], [-2.9, 5.14, 26.83], [-0.59, 5.63, 26.39]], "largest_force_eV_per_A": 0.025}, "notes_on_the_results": {"warnings": ["The comparison with measurements had no search of the whole zone, and took every spin–orbit shift from r²SCAN, so it doesn't test how the edges of TlBr are found here."]}, "run_times": ["structure search with the learned potential PET-MAD and D3 (138 atoms): 71 s on 16 vCPUs (Intel Xeon).", "r²SCAN+rVV10 potentials and edges of a bulk crystal in our DFT code, 2 runs (2 atoms): 5 s each on 16 vCPUs (AMD EPYC, Intel Xeon).", "HSE06 band edges of a bulk crystal in our DFT code, 2 runs (2 atoms): 4 to 5 s each on 16 vCPUs (AMD EPYC).", "r²SCAN+rVV10 relaxation of a slab in our DFT code, 3 runs (42 to 138 atoms): 22 to 175 s each on 16 vCPUs (AMD EPYC, Intel Xeon).", "r²SCAN+rVV10 single point of a slab in our DFT code, 3 runs (42 to 138 atoms): 14 to 119 s each on 16 vCPUs (AMD EPYC, Intel Xeon).", "HSE06 band edges of TlBr, at listed points and over the zone, in our DFT code (2 atoms): 7 s on 16 vCPUs (AMD EPYC).", "HSE06 band edges of TlBr over the zone, without and with spin–orbit coupling, each started from r²SCAN, in our DFT code (2 atoms): 58 s on 16 vCPUs (Intel Xeon).", "HSE06 band edges of NaH, at listed points and over the zone, in our DFT code (2 atoms): 7 s on 16 vCPUs (AMD EPYC)."]}